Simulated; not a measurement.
{"reaction": "SiH2I2 + SiCl(CH3)3 → SiH2ClI + SiI(CH3)3", "what": "Exchange of ligands in the gas: I on Si changes places with Cl on the Si of SiCl(CH3)3.", "about": "One reaction of two uncharged molecules in the gas. The first is a precursor for atomic layer or chemical vapour deposition, a fragment of one or the product of its earlier exchanges, and the other a co-reactant, etchant, by-product or radical that it may meet. Such reactions run where doses overlap, and are only analogues of those on a surface. The reaction was listed by rule, so the same pair may react faster in another way, and its molecules may never have been made. Each is taken as a monomer, though some, such as BH3 and many of Al's, dimerise. Formulas show which atoms are joined, and no multiple bonds.", "method": {"program": "PySCF 2.15.1, in Gaussian basis sets with density fitting. Elements beyond Kr have scalar-relativistic core potentials, and lighter ones no relativity.", "search": "The learned potential OrbMol-v2 searched each molecule's shapes, conformers and spins. It sought the path from random guesses with the bonds half made, and by drawing the free molecules together, and followed each saddle down on both sides. Isomers of one complex are taken to interconvert freely.", "structures": "The lowest few forms of each molecule and the lowest path's saddles were relaxed in ωB97X-D3(BJ), in def2-TZVP with def2-SVP on C and H. So were that path's intermediates, and the reactants' complex and the deepest one where the potential binds them by over 34 kJ/mol, in one whole spin. That functional also gave the harmonic vibrations (by finite differences), the dipoles, the Mayer bond orders and the Hirshfeld charges, whose free atoms are spherical, spin-restricted Hartree–Fock ones.", "energies": "Single points on those structures in def2-TZVPD, with no counterpoise correction. ωB97M-V is the main method, and each molecule has the spin that is lowest in it. Open shells are unrestricted, and so is a singlet saddle, pair's complex or molecule with a partly filled d shell, where ωB97X-D3(BJ) finds that lower. Those states were tested for stability only in that functional, from which the others start. The d⁰ molecules of Cr, Ru and Os were tested too, unless a doubt says otherwise, but are taken as open shells only where all four functionals prefer that by 8 kJ/mol or more, since exact exchange favours it. Other singlet molecules are restricted and untested. r²SCAN has no exact exchange, and usually puts barriers too low. Spin–orbit coupling is left out, but for the levels of free O, OH and halogen atoms, which are from separate first-order PBE0 runs in our DFT code.", "CCSD(T)": "On restricted Hartree–Fock orbitals with a frozen core, in def2-TZVPP, plus MP2's change on going to def2-QZVPP. It isn't extrapolated to a complete basis. Transition metals' outer s and p shells, and the d shells of Ga to Br and In to I, are correlated in these valence bases with no counterpoise correction, which overbinds their saddles and complexes (by up to 26 kJ/mol, or 39%, in a few tests in MP2).", "thermal_terms": "Ideal gases at 1 bar, of rigid rotors with unscaled harmonic vibrations, each in one conformer. The entropy of modes under about 100 cm⁻¹ is damped by Grimme's formula. All the methods share these terms.", "rates": "Transition-state theory from the free reactants over each saddle, with Eckart's tunnelling. That is in series with their meeting, as hard spheres 5 Å across, and with the products' parting, by detailed balance with such a meeting (or for a single product, with its falling apart at kT/h). They're forward rates, in the limit of high pressure, with any complex in a steady state. An error of 10 kJ/mol changes one eightfold at 300 °C. The shared entropies' error can be tenfold too, and isn't in the spread."}, "known_errors": ["Against measurements on small molecules, ωB97M-V missed three of our five marks. Its reaction enthalpies are off by 7 kJ/mol on average (8%) in 27 cases with no transition metal, which passed, and by 20 (24%) in 14 with one, which missed. Its 16 rates of abstraction are off threefold on average, which passed. Its 12 other rates are off twentyfold, and their changes between like cases by 106%, which missed. The worst are its only two of transition metals: Ti(NMe2)4 with NH3 is ten million times too slow, for no known reason, and Fe(CO)4 with H2, which changes spin, 20,000 times too fast. Its 20 activation energies are off by 7 kJ/mol (42%), which missed. In that order CCSD(T), which lacks that Ti case, is off by 6%, 16%, elevenfold, eightfold and 21%. Four more cases have no calculated rate. Nearly all the rates are of silanes and germanes, and none is of Mo, W, Ru, Rh or Ir, nor of an exchange between centres, a silylation, an addition to an oxo or a transfer of O.", "In 47 random cases with a rate, most of them small, a separate search from other random starts gave one over ten times higher in 1 (2%), by 300,000 times, and over ten times lower in 2.", "DFT refines only the potential's lowest saddle for a stage, unless that fails. "], "molecules": {"SiH2I2": {"spin": "singlet", "reacting_bonds": ["Si–I 2.41 Å, order 1.18"], "charges_e": ["Si +0.24"], "dipole_D": 0.84, "symmetry_number": 2}, "SiCl(CH3)3": {"spin": "singlet", "reacting_bonds": ["Si–Cl 2.08 Å, order 1.09"], "charges_e": ["Si +0.39"], "dipole_D": 2.32, "symmetry_number": 3}, "SiH2ClI": {"spin": "singlet", "reacting_bonds": ["Si–Cl 2.04 Å, order 1.18"], "charges_e": ["Si +0.30"], "dipole_D": 1.06, "symmetry_number": 1}, "SiI(CH3)3": {"spin": "singlet", "reacting_bonds": ["Si–I 2.45 Å, order 1.06"], "charges_e": ["Si +0.35"], "dipole_D": 2.63, "symmetry_number": 3}}, "reaction_enthalpy_at_298_K_kJ_mol": {"ωB97M-V": 2.1, "PW6B95-D3(BJ)": 3.5, "PBE0-D3(BJ)": 2.9, "r²SCAN-D4": 3.4, "CCSD(T)": 1.2, "range": "2.3 kJ/mol, of values near zero", "signs": "too near zero to tell"}, "of_which_zero_point_kJ_mol": 0.9, "reaction_entropy_at_298_K_J_mol_K": 6.0, "ωB97M-V_reaction_free_energy_at_1_bar_kJ_mol": {"100 °C": -0.2, "200 °C": -1.0, "300 °C": -1.7, "400 °C": -2.5}, "paths": [{"whole_spin": "singlet", "tries": 128, "path": "The lowest found. A lower one may exist.", "stages": [{"saddle_between": "the reactants' complex and the products' complex, by descents in DFT", "imaginary_mode_cm-1": "127i", "enthalpy_over_the_free_reactants_at_298_K_kJ_mol": {"ωB97M-V": 161.7, "PW6B95-D3(BJ)": 156.4, "PBE0-D3(BJ)": 154.1, "r²SCAN-D4": 162.0, "CCSD(T)": 171.3, "range": "17.2 kJ/mol, 11% of their mean size", "signs": "agree"}, "of_which_zero_point_kJ_mol": 3.9, "entropy_at_298_K_J_mol_K": -170.7, "parting": ["Si–I 2.90 Å, order 0.49", "Si–Cl 2.44 Å, order 0.50"], "forming": ["Si–Cl 2.15 Å, order 0.86", "Si–I 2.94 Å, order 0.47"], "charge_on_the_first_reactants_atoms_e": -0.24, "structure_Å": "I 0.00 0.00 0.00; Si 0.95 -1.43 -1.79; H 2.31 -0.90 -1.86; H 0.56 -2.76 -1.31; I 1.94 -2.98 -4.02; C 0.18 -2.20 -6.71; H -0.55 -2.09 -7.53; H 0.83 -1.31 -6.69; H 0.82 -3.07 -6.89; Si -0.73 -2.35 -5.10; C -1.26 -3.98 -4.37; H -1.26 -3.92 -3.27; H -2.28 -4.21 -4.71; H -0.57 -4.78 -4.66; C -2.30 -1.36 -5.36; H -2.11 -0.32 -5.68; H -2.96 -1.34 -4.48; H -2.85 -1.86 -6.18; Cl -0.36 -0.71 -3.32"}]}], "rates": {"°C": [100, 200, 300, 400], "log10_rate_constant_cm3_per_molecule_and_s": {"ωB97M-V": [-38.1, -33.2, -30.0, -27.7], "PW6B95-D3(BJ)": [-37.3, -32.6, -29.5, -27.3], "PBE0-D3(BJ)": [-37.0, -32.3, -29.3, -27.1], "r²SCAN-D4": [-38.1, -33.2, -30.0, -27.8], "CCSD(T)": [-39.4, -34.3, -30.9, -28.5], "range": [2.4, 2.0, 1.6, 1.4]}, "ωB97M-V_log10_chance_per_collision": [-28.5, -23.6, -20.5, -18.3], "ωB97M-V_limited_at_300_°C_by": "a saddle", "ωB97M-V_tunnelling_factor_at_the_highest_saddle": [1.0, 1.0, 1.0, 1.0]}, "run_times": ["search over shapes, conformers and spins, with the learned potential OrbMol-v2, 4 runs (5 to 14 atoms): 13 to 29 s each on 4 vCPUs (AMD EPYC).", "ωB97X-D3(BJ) relaxations and vibrations, and single points in four functionals, in PySCF, 2 runs (5 atoms): 95 to 118 s each on 4 vCPUs (AMD EPYC).", "ωB97X-D3(BJ) relaxations and vibrations, and single points in four functionals, in PySCF, 2 runs (14 atoms): 279 to 281 s each on 8 vCPUs (AMD EPYC, Intel Xeon).", "search for a reaction's path, with the learned potential OrbMol-v2, 2 runs (19 atoms): 302 to 331 s each on 16 vCPUs (Intel Xeon).", "ωB97X-D3(BJ) saddle search and vibrations, and single points in four functionals, in PySCF (19 atoms): 5,304 s on 16 vCPUs (AMD EPYC).", "CCSD(T) in a triple-zeta basis, and MP2 in that and a quadruple-zeta one, in PySCF (19 atoms): 13,371 s on 32 vCPUs (AMD EPYC).", "CCSD(T) in a triple-zeta basis, and MP2 in that and a quadruple-zeta one, in PySCF (5 atoms): 122 s on 8 vCPUs (AMD EPYC).", "CCSD(T) in a triple-zeta basis, and MP2 in that and a quadruple-zeta one, in PySCF, 2 runs (14 atoms): 504 to 568 s each on 16 vCPUs (AMD EPYC).", "CCSD(T) in a triple-zeta basis, and MP2 in that and a quadruple-zeta one, in PySCF (5 atoms): 82 s on 4 vCPUs (AMD EPYC)."]}